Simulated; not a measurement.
{"material": "Pm-3m Rb₃AuO(110) on F-43m InAs(110)", "family": "junctions of semiconductors and insulators", "design": {"substrate": "InAs", "film": "Rb3AuO", "fit": 1}, "method": "One abrupt interface between two stoichiometric slabs in vacuum, at 0 K, with the film strained to the substrate. Indices are on the axes of each space group's standard setting. Each crystal was relaxed beforehand in r²SCAN+rVV10 in VASP. The learned potential PET-MAD ranked its faces and endings, and with D3 chose the arrangement, and but for magnetic metals and some other magnets set the film's thinning and inner displacements and each slab's far face, which DFT holds as they are. r²SCAN+rVV10 in our DFT code (PAW, 480 eV, dipole correction) relaxed up to 6 Å on each side of the interface, and the same atoms of each slab alone, for up to three pairs of endings. The values are those of the pair with the highest work of separation less the cost of its two cuts, which is the potential's less what the bare slabs gain in DFT. Band edges are those of the unstrained bulk crystals in HSE06, plus any spin–orbit shift from r²SCAN in VASP, lined up by the atoms' potentials in each slab's middle, and followed to the interface along any field there.", "check_against_measurements": {"summary": "The valence offsets were compared with published measurements on 103 pairs, whatever face was measured, and the conduction offsets on 40, many of them derived from measured gaps. They were 0.91 and 0.93 eV off (root mean square). Half of the valence offsets were within 0.38 eV, but 19 missed by over 1 eV, and the worst by 3.9 eV. Sorted afterwards, those with a face that is said to be made neutral by a partly filled plane, or with a warning of a field, did no better than predicting no change, and those with a gap of over 6 eV were about 1.2 eV off. The work and the dipole are unchecked. About a fifth of the library was added after this comparison: most of its magnets, ordered alloys and semimetals, every crystal of over 24 atoms, and those with Pr, Nd or a noble gas.", "properties": {"valence offset": {"bar": "missed, with a mean error in a change of 0.92 eV, against a bar of 0.35 and 1.76 for predicting no change", "least_change_taken_as_resolved": "0.95 eV"}, "conduction offset": {"bar": "missed, with a mean error in a change of 0.70 eV, against a bar of 0.35 and 1.42 for predicting no change", "least_change_taken_as_resolved": "0.95 eV"}}}, "known_limit": "Our DFT code often warns that a k-mesh, which is shifted off Γ, lacks the crystal's symmetry. For 107 bulk crystals with that warning, the HSE06 gaps were within 0.1 eV of VASP's. Its effect on the slabs is untested.", "warnings": ["Nothing tests how far the two crystals would react in time, or whether this interface could be grown. Other faces, endings or oxygen contents can give very different values."], "caution": "Some of these results are doubtful; see the notes after them.", "substrate": {"formula": "InAs", "space_group": "F-43m", "lattice_lengths_A": [6.088, 6.088, 6.088], "face": "(110)", "cells_in_the_ending": 1, "outer_planes_before_relaxing": "InAs, InAs at 2.2 Å", "on_the_relaxed_bare_face": "each element's outermost atom lies at a depth of 0.0 Å for As and 0.7 Å for In", "hse06_gap_eV": 0.29, "r2scan_rvv10_gap_without_spin_orbit_coupling_eV": 0.12, "spin_orbit_coupling_included": true, "bare_ionisation_energy_eV": 5.13, "bare_electron_affinity_eV": 4.84}, "film": {"formula": "Rb3AuO", "space_group": "Pm-3m", "lattice_lengths_A": [5.462, 5.462, 5.462], "face": "(110)", "cells_in_the_ending": 1, "outer_planes_before_relaxing": "Rb, RbAuO at 1.9 Å (the cut goes through a plane of Rb₂, and leaves it partly filled, with Rb)", "on_the_relaxed_bare_face": "each element's outermost atom lies at a depth of 0.0 Å for Rb, 1.3 Å for O and 1.8 Å for Au", "note": "The lattice lengths are the unstrained crystal's, and the bare levels the strained film's.", "hse06_gap_eV": 0.97, "r2scan_rvv10_gap_without_spin_orbit_coupling_eV": 0.21, "spin_orbit_coupling_included": true, "bare_ionisation_energy_eV": 1.73, "bare_electron_affinity_eV": 0.75}, "fit": "2 cells of Rb₃AuO(110) on 3 of InAs(110), with [1-10] along [1-1-2], in 78.6 Å² and 126 atoms; the film is strained by −3.5% and −3.5% in the plane and +3.0% along its normal", "values": {"valence_offset_eV": 0.75, "conduction_offset_eV": 1.43, "work_of_separation_J_per_m2": 0.31, "shortest_distance_across_A": 3.47, "interface_dipole_eV": -2.65, "alignment": "a broken gap (type III), with the lower conduction edge in InAs and the higher valence edge in Rb₃AuO"}, "standard_errors": {"valence_offset_eV": 0.2, "conduction_offset_eV": 0.2, "interface_dipole_eV": 0.2}, "definitions": {"valence_offset_eV": "The film's valence edge less the substrate's.", "conduction_offset_eV": "The film's conduction edge less the substrate's.", "work_of_separation_J_per_m2": "The energy to part the interface into two relaxed slabs, with the film still strained.", "shortest_distance_across_A": "The shortest distance between an atom of the substrate and one of the film.", "interface_dipole_eV": "How far joining raises the film's levels against the substrate's, from where a common vacuum level puts them.", "standard_errors": "Rough allowances for tied endings, a field in a slab, charge in r²SCAN's bands or a semimetal's gap on the k-mesh. They aren't statistical, and leave out the method's own error."}, "search": ["the learned potential PET-MAD, with D3's dispersion, relaxed 32 placings, and has a work of separation of 0.41 J/m² for this one", "InAs ends, before relaxing and in one cell of its face, in InAs, InAs at 2.2 Å", "Rb₃AuO ends, before relaxing and in one cell of its face, in Rb, RbAuO at 1.9 Å (the cut goes through a plane of Rb₂, and leaves it partly filled, with Rb)"], "other_endings": [], "bonding": "shortest distance across 3.47 Å (Rb–As, the film's atom first); contacts within 1.17 times their covalent radii and 0.7 Å of both atoms' shortest: Rb–As 7.6 per nm² at 3.47–3.88 Å, Rb–In 3.8 per nm² at 3.71–4.16 Å", "structure": {"cell_A": [[4.305, 6.088, 0.0], [-8.609, 6.088, 0.0], [0.0, 0.0, 60.48]], "symbols": "In As In As In As In As In As In As In As In As In As In As In As In As In As In As In As In As In As In As In As In As In As In As In As In As In As In As In As In As In As In As In As In As In As Rb Rb Au O Rb Rb Rb Au O Rb Rb Rb Au O Rb Rb Rb Au O Rb Rb Rb Au O Rb Rb Rb Au O Rb Rb Rb Au O Rb Rb Rb Au O Rb Rb Rb Au O Rb Rb Rb Au O Rb Rb Rb Au O Rb Rb Rb Au O Rb", "substrate_atoms": 66, "positions_from_the_learned_potential_A": [[-4.3, 6.52, 7.29], [-2.15, 7.81, 6.55], [-2.14, 9.12, 8.87], [-4.3, 10.64, 8.99], [-4.3, 6.11, 11.14], [-2.15, 7.64, 11.08], [-2.15, 9.13, 13.26], [-4.3, 10.65, 13.26], [-4.3, 6.09, 15.41], [-2.15, 7.61, 15.41], [-2.15, 9.13, 17.56], [-4.3, 4.57, 17.56], [-4.3, 6.09, 19.71], [-2.15, 7.61, 19.71], [-2.15, 9.13, 21.87], [-4.3, 10.65, 21.87], [-4.31, 6.12, 23.95], [-2.15, 7.63, 24.05], [-2.17, 9.13, 26.21], [-4.32, 10.65, 26.14], [-4.31, 6.52, 27.74], [-2.16, 7.81, 28.54], [0.0, 0.43, 7.29], [-6.45, 7.81, 6.55], [-6.45, 9.12, 8.87], [0.01, 4.55, 8.99], [0.0, 0.02, 11.14], [-6.45, 7.64, 11.08], [-6.46, 9.13, 13.26], [0.0, 4.57, 13.26], [-4.3, 12.18, 15.41], [-6.46, 7.61, 15.41], [2.15, 3.04, 17.56], [-4.3, 10.65, 17.56], [0.0, 0.0, 19.71], [-6.46, 7.61, 19.71], [2.15, 3.04, 21.87], [0.0, 4.57, 21.87], [-0.01, 0.03, 23.96], [-6.46, 7.64, 24.06], [2.13, 3.05, 26.24], [-0.01, 4.57, 26.17], [-0.02, 0.42, 27.81], [-6.47, 7.77, 28.56], [0.0, 6.52, 7.29], [-2.15, 1.72, 6.55], [-2.14, 3.03, 8.87], [-4.3, 4.55, 8.99], [0.0, 6.11, 11.14], [-2.15, 1.55, 11.08], [-2.15, 3.04, 13.26], [-4.3, 4.57, 13.26], [-0.0, 6.09, 15.41], [2.15, 7.61, 15.41], [-2.15, 3.04, 17.56], [-0.0, 4.57, 17.56], [0.0, 6.09, 19.71], [2.15, 7.61, 19.71], [-2.15, 3.04, 21.87], [-4.3, 4.57, 21.87], [0.0, 6.11, 23.97], [-2.15, 1.55, 24.06], [-2.16, 3.03, 26.24], [-4.31, 4.54, 26.11], [0.0, 6.56, 27.81], [-2.15, 1.72, 28.6], [2.31, 7.18, 53.93], [-5.75, 9.48, 52.84], [-7.77, 6.63, 52.06], [1.1, 5.46, 52.55], [-0.12, 3.75, 50.61], [1.95, 6.67, 50.25], [-7.6, 6.86, 48.48], [-5.45, 9.91, 48.48], [-1.14, 2.3, 48.48], [2.08, 6.86, 46.49], [-0.07, 3.82, 46.49], [-5.45, 9.91, 44.51], [-7.6, 6.86, 44.51], [1.01, 5.34, 44.51], [-0.07, 3.82, 42.52], [2.08, 6.86, 42.52], [-7.6, 6.86, 40.53], [-5.45, 9.91, 40.53], [-1.14, 2.3, 40.53], [2.08, 6.86, 38.54], [-0.07, 3.82, 38.54], [-5.45, 9.91, 36.55], [-7.6, 6.86, 36.55], [1.01, 5.34, 36.55], [-0.19, 3.68, 34.65], [2.03, 6.84, 34.36], [-7.87, 6.46, 31.94], [-5.68, 9.8, 33.03], [-1.07, 2.39, 32.48], [0.01, 3.97, 30.79], [-1.99, 10.23, 53.93], [-1.44, 6.44, 52.84], [-3.47, 3.59, 52.06], [-3.21, 8.51, 52.55], [-4.43, 6.79, 50.61], [-2.36, 9.71, 50.25], [-3.3, 3.82, 48.48], [-1.14, 6.86, 48.48], [-5.45, 5.34, 48.48], [-2.22, 9.91, 46.49], [-4.37, 6.86, 46.49], [-1.14, 6.86, 44.51], [-3.3, 3.82, 44.51], [-3.3, 8.38, 44.51], [-4.37, 6.86, 42.52], [-2.22, 9.91, 42.52], [-3.3, 3.82, 40.53], [-1.14, 6.86, 40.53], [-5.45, 5.34, 40.53], [-2.22, 9.91, 38.54], [-4.37, 6.86, 38.54], [-1.14, 6.86, 36.55], [-3.3, 3.82, 36.55], [-3.3, 8.38, 36.55], [-4.5, 6.64, 34.74], [-2.26, 9.8, 34.34], [-3.64, 3.32, 31.78], [-1.25, 6.6, 33.0], [-5.37, 5.4, 32.52], [-4.15, 7.37, 31.35]], "relaxed_positions_A": [[-4.3, 6.52, 7.29], [-2.15, 7.81, 6.55], [-2.14, 9.12, 8.87], [-4.3, 10.64, 8.99], [-4.3, 6.11, 11.14], [-2.15, 7.64, 11.08], [-2.15, 9.13, 13.26], [-4.3, 10.65, 13.26], [-4.3, 6.09, 15.41], [-2.15, 7.61, 15.41], [-2.15, 9.13, 17.56], [-4.3, 4.57, 17.56], [-4.3, 6.09, 19.71], [-2.15, 7.61, 19.71], [-2.15, 9.13, 21.87], [-4.3, 10.65, 21.87], [-4.31, 6.12, 23.98], [-2.15, 7.64, 24.04], [-2.17, 9.12, 26.25], [-4.32, 10.65, 26.13], [-4.3, 6.52, 27.76], [-2.16, 7.81, 28.56], [0.0, 0.43, 7.29], [-6.45, 7.81, 6.55], [-6.45, 9.12, 8.87], [0.01, 4.55, 8.99], [0.0, 0.02, 11.14], [-6.45, 7.64, 11.08], [-6.46, 9.13, 13.26], [0.0, 4.57, 13.26], [-4.3, 12.18, 15.41], [-6.46, 7.61, 15.41], [2.15, 3.04, 17.56], [-4.3, 10.65, 17.56], [0.0, 0.0, 19.71], [-6.46, 7.61, 19.71], [2.15, 3.04, 21.87], [0.0, 4.57, 21.87], [-0.0, 0.03, 23.98], [-6.46, 7.65, 24.06], [2.13, 3.04, 26.26], [-0.01, 4.58, 26.16], [-0.02, 0.44, 27.83], [-6.46, 7.78, 28.56], [0.0, 6.52, 7.29], [-2.15, 1.72, 6.55], [-2.14, 3.03, 8.87], [-4.3, 4.55, 8.99], [0.0, 6.11, 11.14], [-2.15, 1.55, 11.08], [-2.15, 3.04, 13.26], [-4.3, 4.57, 13.26], [0.0, 6.09, 15.41], [2.15, 7.61, 15.41], [-2.15, 3.04, 17.56], [0.0, 4.57, 17.56], [0.0, 6.09, 19.71], [2.15, 7.61, 19.71], [-2.15, 3.04, 21.87], [-4.3, 4.57, 21.87], [0.0, 6.11, 23.99], [-2.15, 1.56, 24.05], [-2.15, 3.01, 26.28], [-4.31, 4.53, 26.11], [0.02, 6.56, 27.84], [-2.14, 1.73, 28.63], [2.32, 7.2, 53.9], [-5.74, 9.5, 52.82], [-7.76, 6.65, 52.04], [1.11, 5.49, 52.53], [-0.11, 3.77, 50.59], [1.96, 6.69, 50.22], [-7.59, 6.88, 48.46], [-5.44, 9.93, 48.46], [-1.13, 2.32, 48.46], [2.09, 6.88, 46.47], [-0.06, 3.84, 46.47], [-5.44, 9.93, 44.48], [-7.59, 6.88, 44.48], [1.02, 5.36, 44.48], [-0.06, 3.84, 42.49], [2.09, 6.88, 42.49], [-7.59, 6.88, 40.5], [-5.44, 9.93, 40.5], [-1.13, 2.32, 40.5], [2.09, 6.88, 38.52], [-0.06, 3.84, 38.52], [-5.44, 9.93, 36.53], [-7.59, 6.88, 36.53], [1.02, 5.36, 36.53], [-0.2, 3.69, 34.64], [2.01, 6.84, 34.31], [-7.87, 6.43, 31.92], [-5.68, 9.82, 33.03], [-1.08, 2.39, 32.46], [0.03, 3.99, 30.84], [-1.98, 10.25, 53.9], [-1.43, 6.46, 52.82], [-3.46, 3.61, 52.04], [-3.2, 8.53, 52.53], [-4.42, 6.82, 50.59], [-2.35, 9.73, 50.22], [-3.29, 3.84, 48.46], [-1.13, 6.88, 48.46], [-5.44, 5.36, 48.46], [-2.21, 9.93, 46.47], [-4.36, 6.88, 46.47], [-1.13, 6.88, 44.48], [-3.29, 3.84, 44.48], [-3.29, 8.41, 44.48], [-4.36, 6.88, 42.49], [-2.21, 9.93, 42.49], [-3.29, 3.84, 40.5], [-1.13, 6.88, 40.5], [-5.44, 5.36, 40.5], [-2.21, 9.93, 38.52], [-4.36, 6.88, 38.52], [-1.13, 6.88, 36.53], [-3.29, 3.84, 36.53], [-3.29, 8.41, 36.53], [-4.5, 6.64, 34.76], [-2.27, 9.8, 34.31], [-3.66, 3.35, 31.77], [-1.24, 6.62, 32.97], [-5.36, 5.41, 32.53], [-4.16, 7.38, 31.37]], "largest_force_eV_per_A": 0.049}, "notes_on_the_results": {"warnings": ["r²SCAN all but closes InAs's gap, so its edges are less sure.", "Rb₃AuO's bare levels, and so the dipole, are those of its partly filled plane, and may be far from a real surface's. So may the line-up, where the crystals hardly bond.", "In r²SCAN's narrower gaps the two crystals' bands overlap, so charge that passes between them may make the offsets too small."]}, "run_times": ["structure search with the learned potential PET-MAD and D3 (126 atoms): 211 s on 16 vCPUs (AMD EPYC).", "r²SCAN+rVV10 potentials and edges of a bulk crystal in our DFT code, 2 runs (2 to 5 atoms): 4 to 10 s each on 16 vCPUs (AMD EPYC, Intel Xeon).", "HSE06 band edges of a bulk crystal in our DFT code, 2 runs (2 to 5 atoms): 6 to 9 s each on 16 vCPUs (AMD EPYC).", "r²SCAN+rVV10 relaxation of a slab in our DFT code, 2 runs (66 to 126 atoms): 70 to 350 s each on 16 vCPUs (Intel Xeon).", "r²SCAN+rVV10 single point of a slab in our DFT code, 2 runs (66 to 126 atoms): 120 to 396 s each on 16 vCPUs (Intel Xeon).", "r²SCAN+rVV10 relaxation of a slab in our DFT code (60 atoms): 234 s on 16 vCPUs (Intel Xeon).", "r²SCAN+rVV10 single point of a slab in our DFT code (60 atoms): 249 s on 16 vCPUs (Intel Xeon)."]}